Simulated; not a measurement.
{"step": "OH* → H* + O*", "face": "C54-TiSi₂(131)", "method": "r²SCAN+rVV10 single points in two plane-wave PAW programs, our DFT code and VASP 6.6.1 (at 600 eV, mostly on its GW or hard potentials, with real-space projectors and from a rough start in RPBE), on a saddle and the minima on its two sides, as rev-vdW-DF2 made them from a learned potential's path. They share the slab of 72 atoms, the k-mesh and the smearing. Both values are without spin, so that they can be compared. rev-vdW-DF2 found no moment at the saddle, though r²SCAN may have a lower, magnetic state. The minima needn't be the lowest states of the reactants and products, and a star marks what is adsorbed. This tests the programs, and says nothing of the functional's own error.", "bonded": {"before": "O to 2 Ti", "top": "O to 2 Ti; H to 1 Si", "after": "O to 1 Si and 2 Ti; H to 1 Si"}, "top_above_the_minimum_before_it_eV": {"our DFT code": 0.699, "VASP": 0.691, "difference": "0.008 eV, 1.2% of their mean size"}, "top_above_the_minimum_after_it_eV": {"our DFT code": 1.277, "VASP": 1.265, "difference": "0.012 eV, 0.9% of their mean size"}, "run_times": ["r²SCAN+rVV10 single point on a slab in our DFT code, with a search for lower electronic states, 3 runs (74 atoms): 83 to 251 s each on 16 vCPUs (AMD EPYC, Intel Xeon)."]}